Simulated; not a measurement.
{"material": "amorphous Si₇₉Y₁₁Sr₁₀ oxide", "family": "silicate, aluminate and oxynitride glasses", "design": {"Al": 0, "Mg": 0, "Sr": 10, "La": 0, "Y": 11, "Sc": 0, "Ta": 0, "Ti": 0, "nitrogen": 0}, "nominal_atomic_percent": {"Si": 27.77, "Y": 3.87, "Sr": 3.52, "O": 64.85}, "method": "One small cell of this glass, which a learned potential quenched from the melt. r²SCAN in the DFT code relaxed the atoms without spin, in a cell whose volume the potential had set, and HSE06 was run on the result. A gap lies between a cell's highest filled and lowest empty levels at Γ, so tail and defect states count. The formation energy is from the elements' crystals and O₂ and N₂ molecules, with no correction. The quench is many orders of magnitude faster than any real melt's, and the glass has no hydrogen or pores, so a deposited film may be denser or lighter. This composition may crystallise or unmix when it is really melted.", "check_against_measurements": "None of these values has been checked against measurements.", "atoms_in_the_cell": {"O": 52, "Si": 23, "Sr": 3, "Y": 2}, "shows_crystalline_order": false, "formation_energy_ev_per_atom": -3.05, "r2scan_gap_ev": 4.663, "hse06_gap_ev": 5.708, "relaxation": {"converged": true, "steps": 10, "energy_change_ev": -0.132, "largest_force_left_ev_per_angstrom": 0.054}, "structure_from_the_learned_potential": {"cubic_cell_side_angstrom": 10.628, "positions_angstrom": {"O": [[8.393, 6.449, 0.409], [4.448, 6.098, 6.524], [6.814, 8.542, 0.703], [6.191, 2.204, 7.408], [0.953, 2.654, 8.726], [3.985, 3.68, 7.591], [8.533, 1.703, 6.497], [3.097, 10.611, 4.656], [0.882, 6.377, 3.297], [5.195, 10.11, 1.971], [1.338, 4.886, 10.158], [0.382, 8.986, 2.895], [5.668, 7.612, 2.923], [7.954, 8.588, 3.926], [7.749, 6.078, 2.925], [3.755, 9.556, 9.61], [10.578, 0.431, 1.33], [6.082, 8.01, 7.531], [6.551, 6.75, 5.217], [5.409, 3.198, 10.313], [8.145, 8.334, 9.133], [4.059, 7.939, 0.988], [3.473, 1.855, 2.743], [1.689, 9.22, 0.713], [6.202, 2.09, 2.373], [2.346, 2.575, 0.38], [4.009, 1.029, 8.07], [10.38, 2.91, 0.422], [5.971, 5.604, 0.886], [8.714, 2.376, 3.328], [8.394, 8.808, 6.575], [2.836, 9.422, 7.052], [1.753, 3.65, 2.832], [4.582, 8.477, 5.386], [10.193, 7.914, 5.086], [2.157, 8.119, 4.73], [2.252, 5.583, 7.805], [0.216, 0.733, 6.957], [0.158, 2.353, 5.004], [4.282, 2.099, 5.574], [3.95, 5.43, 9.878], [1.652, 0.15, 8.96], [9.584, 8.756, 0.657], [7.085, 10.513, 8.029], [3.902, 4.317, 1.616], [2.247, 7.352, 9.729], [9.802, 0.871, 9.46], [2.713, 4.453, 5.371], [8.014, 4.001, 1.452], [6.505, 0.305, 5.467], [8.165, 1.49, 0.805], [9.561, 10.505, 4.87]], "Si": [[3.323, 4.929, 6.771], [9.723, 1.402, 0.374], [0.458, 1.107, 8.484], [3.12, 9.232, 5.45], [2.465, 5.796, 9.392], [5.442, 8.581, 1.619], [0.237, 9.466, 1.378], [2.88, 3.043, 1.856], [3.072, 10.358, 8.347], [7.024, 7.276, 3.767], [4.866, 4.54, 0.265], [7.413, 8.918, 7.829], [5.401, 7.347, 6.218], [1.11, 3.291, 10.22], [2.919, 8.521, 10.595], [9.883, 1.238, 5.712], [9.008, 9.017, 5.113], [7.492, 5.508, 1.381], [7.094, 1.002, 6.767], [7.718, 2.482, 2.118], [0.723, 7.813, 3.958], [4.6, 2.269, 7.13], [8.251, 8.039, 0.078]], "Sr": [[5.773, 0.947, 10.547], [3.244, 5.949, 3.445], [10.13, 4.273, 3.346]], "Y": [[2.296, 2.279, 4.623], [5.174, 0.765, 3.789]]}}, "structure_relaxed_by_dft": {"cubic_cell_side_angstrom": 10.628, "positions_angstrom": {"O": [[8.424, 6.423, 0.391], [4.444, 6.058, 6.463], [6.866, 8.53, 0.697], [6.152, 2.126, 7.463], [0.97, 2.627, 8.737], [3.992, 3.668, 7.596], [8.5, 1.67, 6.517], [3.105, 10.603, 4.66], [0.86, 6.388, 3.277], [5.274, 10.152, 1.926], [1.342, 4.882, 10.15], [0.381, 9.009, 2.892], [5.658, 7.679, 2.909], [7.939, 8.622, 3.926], [7.751, 6.141, 2.91], [3.73, 9.568, 9.544], [10.581, 0.431, 1.318], [6.09, 7.959, 7.524], [6.541, 6.764, 5.183], [5.434, 3.23, 10.308], [8.175, 8.29, 9.114], [4.116, 7.999, 0.921], [3.476, 1.845, 2.735], [1.721, 9.232, 0.725], [6.203, 2.16, 2.368], [2.374, 2.61, 0.386], [3.869, 1.033, 7.952], [10.416, 2.906, 0.433], [5.995, 5.589, 0.91], [8.699, 2.376, 3.398], [8.392, 8.796, 6.562], [2.766, 9.39, 7.024], [1.761, 3.652, 2.865], [4.567, 8.465, 5.407], [10.185, 7.909, 5.055], [2.155, 8.105, 4.701], [2.286, 5.596, 7.821], [0.191, 0.735, 6.961], [0.145, 2.354, 5.035], [4.329, 2.15, 5.519], [3.953, 5.424, 9.91], [1.588, 0.103, 8.967], [9.618, 8.737, 0.636], [7.068, 10.453, 8.044], [3.92, 4.312, 1.646], [2.239, 7.348, 9.755], [9.767, 0.897, 9.468], [2.649, 4.425, 5.415], [8.066, 4.025, 1.53], [6.483, 0.289, 5.473], [8.184, 1.532, 0.853], [9.558, 10.512, 4.87]], "Si": [[3.321, 4.904, 6.785], [9.723, 1.426, 0.384], [0.421, 1.102, 8.489], [3.109, 9.219, 5.435], [2.474, 5.796, 9.409], [5.483, 8.623, 1.585], [0.254, 9.471, 1.365], [2.884, 3.049, 1.872], [2.999, 10.347, 8.298], [7.005, 7.32, 3.744], [4.881, 4.546, 0.296], [7.415, 8.871, 7.821], [5.398, 7.325, 6.204], [1.129, 3.287, 10.215], [2.94, 8.545, 10.567], [9.848, 1.243, 5.719], [9.01, 9.02, 5.099], [7.524, 5.514, 1.39], [7.065, 0.955, 6.786], [7.737, 2.51, 2.176], [0.72, 7.817, 3.937], [4.586, 2.255, 7.095], [8.288, 8.008, 0.066]], "Sr": [[5.841, 1.019, 10.547], [3.17, 5.864, 3.503], [10.125, 4.264, 3.478]], "Y": [[2.291, 2.249, 4.629], [5.2, 0.806, 3.773]]}}, "run_times": ["a learned potential's quench at 7 K/ps in LAMMPS, 4 melts to a run, 4 runs (399 to 401 atoms): 3,654 to 3,725 s each on 4 vCPUs (AMD EPYC).", "a learned potential's quench of 6 small cells in LAMMPS (82 atoms): 203 s on 4 vCPUs (AMD EPYC).", "r²SCAN relaxation, 6 runs (80 to 82 atoms): 26 to 73 s each on 16 vCPUs (AMD EPYC).", "r²SCAN single point, 6 runs (80 to 82 atoms): 9 to 19 s each on 16 vCPUs (AMD EPYC, Intel Xeon).", "HSE06 single point, 6 runs (80 to 82 atoms): 19 to 25 s each on 16 vCPUs (AMD EPYC)."]}